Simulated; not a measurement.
{"series": "Adsorption of AlMe2Cl on bixbyite In₂O₃(111), beyond DFT", "what_changes": "how the surface is ended", "about": "These values are gathered from the members' own records, and the series may have further members that aren't given here. A pair of members is compared in the methods that have both. The methods disagree on it if two put it in opposite orders, each by more than any stated margin, and it's otherwise too close to tell if one is within that margin. Signs are counted likewise. A percentage is null where the mean size is within the margin. Agreement between methods doesn't show that they're right.", "quantities": [{"quantity": "adsorption energy, in eV", "methods_and_checks": ["Plane-wave PAW DFT, with one adsorbate in a periodic slab's cell. A learned potential proposed the poses, r²SCAN+rVV10 relaxed the best, and the other functionals took its lowest structure, which they relaxed again on metals and left as it was elsewhere, so another form may be lower in them. Each value is for the lowest structure found in which the adsorbate stays whole, counted from the clean slab and the free adsorbate, and is negative for binding. A member that reacted in every start, or in effect in its lowest structure, is missing. Reactions weren't searched for and no barrier was calculated, so a member with no remark on a lower product may be only metastable too. Members can also differ in their cell, as each one's coverage shows, and unlike surfaces in their slab's thickness and in how fully they're ended. The methods beyond DFT are single points on r²SCAN+rVV10's structures. The RPA takes the whole slab and PBEsol's orbitals, and rSE adds renormalised single excitations. A CCSD(T)-corrected value is RPA+rSE's on the slab, or failing that r²SCAN+rVV10's, plus CCSD(T)'s difference from it on a capped cluster."], "members": [{"member": "bare bixbyite In₂O₃(111)", "note": "0.6 per nm²; Al bonded to the surface's O at 1.80 Å; counted from the monomer, though its vapour can be largely dimers; in r²SCAN+rVV10 its class is unchecked against measurements; its own record has a doubt; in RPA+rSE its class is unchecked against measurements", "RPA+rSE": -2.85, "RPA": -2.77, "r²SCAN+rVV10": -3.1, "rev-vdW-DF2": -2.68, "RPBE-D3": -2.5, "HSE06-D3": -3.19, "ωB97M-V": -3.18}, {"member": "fluorinated bixbyite In₂O₃(111), with 3.4 bridging F per nm²", "note": "0.6 per nm²; Al bonded to the surface's O at 1.84 Å; counted from the monomer, though its vapour can be largely dimers; the search also met a lower product of a reaction, at -3.01 eV in r²SCAN+rVV10; in r²SCAN+rVV10 its class is unchecked against measurements; in RPA+rSE its class is unchecked against measurements", "RPA+rSE": -2.26, "RPA": -2.07, "r²SCAN+rVV10": -2.45, "rev-vdW-DF2": -2.03, "RPBE-D3": -1.82, "HSE06-D3": -2.5, "ωB97M-V": -2.45}, {"member": "hydroxylated bixbyite In₂O₃(111), with 3.4 bridging OH per nm²", "note": "0.6 per nm²; Al bonded to the surface's O at 1.81 Å; counted from the monomer, though its vapour can be largely dimers; the search also met a lower product of a reaction, at -2.85 eV in r²SCAN+rVV10; that product may have a partly filled band, so its energy may depend more than usual on the coverage; in r²SCAN+rVV10 its class is unchecked against measurements; its own record has a doubt; in RPA+rSE its class is unchecked against measurements", "RPA+rSE": -2.54, "RPA": -2.38, "r²SCAN+rVV10": -2.72, "rev-vdW-DF2": -2.28, "RPBE-D3": -2.12, "HSE06-D3": -2.82, "ωB97M-V": -2.76}], "agreement": {"margin": 0.05, "all methods": {"on_each_member's_sign": {"agree": 3, "disagree": 0}, "on_each_pair's_order": {"agree": 3, "disagree": 0}}, "RPA against RPA+rSE": {"on_each_member's_sign": {"agree": 3, "disagree": 0}, "on_each_pair's_order": {"agree": 3, "disagree": 0}, "mean_difference": 0.143, "mean_absolute_difference_as_percent_of_the_mean_size": 5.6, "mean_absolute_difference_in_changes_between_members_as_percent_of_their_mean_size": 18.6}, "r²SCAN+rVV10 against RPA+rSE": {"on_each_member's_sign": {"agree": 3, "disagree": 0}, "on_each_pair's_order": {"agree": 3, "disagree": 0}, "mean_difference": -0.207, "mean_absolute_difference_as_percent_of_the_mean_size": 8.1, "mean_absolute_difference_in_changes_between_members_as_percent_of_their_mean_size": 11.9}, "rev-vdW-DF2 against RPA+rSE": {"on_each_member's_sign": {"agree": 3, "disagree": 0}, "on_each_pair's_order": {"agree": 3, "disagree": 0}, "mean_difference": 0.22, "mean_absolute_difference_as_percent_of_the_mean_size": 8.6, "mean_absolute_difference_in_changes_between_members_as_percent_of_their_mean_size": 15.3}, "RPBE-D3 against RPA+rSE": {"on_each_member's_sign": {"agree": 3, "disagree": 0}, "on_each_pair's_order": {"agree": 3, "disagree": 0}, "mean_difference": 0.403, "mean_absolute_difference_as_percent_of_the_mean_size": 15.8, "mean_absolute_difference_in_changes_between_members_as_percent_of_their_mean_size": 15.3}, "HSE06-D3 against RPA+rSE": {"on_each_member's_sign": {"agree": 3, "disagree": 0}, "on_each_pair's_order": {"agree": 3, "disagree": 0}, "mean_difference": -0.287, "mean_absolute_difference_as_percent_of_the_mean_size": 11.2, "mean_absolute_difference_in_changes_between_members_as_percent_of_their_mean_size": 16.9}, "ωB97M-V against RPA+rSE": {"on_each_member's_sign": {"agree": 3, "disagree": 0}, "on_each_pair's_order": {"agree": 3, "disagree": 0}, "mean_difference": -0.247, "mean_absolute_difference_as_percent_of_the_mean_size": 9.7, "mean_absolute_difference_in_changes_between_members_as_percent_of_their_mean_size": 23.7}}}]}